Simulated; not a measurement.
{"formula": "K3Al(PO4)2", "space_group": "C2/m", "property": "orbital make-up of the electronic states", "method": {"name": "r²SCAN, with Löwdin's projections of the states", "program": "our DFT code", "known_error": "In our tests on 61 crystals, our DFT code and VASP agreed within 0.05 eV on a centre and 1 point on a share nine times in ten, but another choice of orbitals often changes a share by 10 to 60% of itself, and typically moves a centre by 0.1 eV, or by 0.3 for an early metal's d and 0.7 for a metal's p."}, "notes": ["Our DFT code projects the states on free atoms' orbitals, made orthogonal by Löwdin's method, and our own script averages over energy, so counts and shares are approximate.", "A shell's centre is the mean energy of the middle 80% of its filled states, over all its element's atoms, and its marks are the means around their 10% and 90% points. Its count includes its share of the bonds, so a formally empty shell has one too.", "What a shell has below the lowest energy that is counted, as in the 2s bands of N, O and F, is left out, so its count can be short.", "Energies are from the valence-band top, and states are counted down to −12 eV, or −17 for K 3p. A shell may have gaps between its marks, so its centre is a mean and needn't be a level. Weight in a distant band can pull a mark far out, and the centre too.", "The shares of the highest filled and the lowest empty state are means over any states that are degenerate with them. Those within 0.3 eV can differ, since a flatter band nearby can outweigh that state.", "The remaining notes are on the crystal's structure and ground state.", "The gap in r²SCAN is typically 20 to 30% too narrow, by our tests."], "caution": "Some of these results are doubtful; see the notes after them.", "structure": {"cell": {"a": 8.901, "b": 5.197, "c": 7.739, "beta": 90.73}, "sites": [["K", "2a", 0, 0, 0], ["K", "4i", 0.3107, 0, 0.2296], ["Al", "2c", 0, 0, 0.5], ["P", "4i", 0.3465, 0, 0.6987], ["O", "4i", 0.2025, 0, 0.588], ["O", "4i", 0.3078, 0, 0.89], ["O", "8j", 0.0575, 0.2569, 0.3372]], "relaxed_in": "r²SCAN", "starting_structure": "a guess, made by putting other elements into another crystal's structure, and relaxing or resizing it with learned potentials"}, "values": {"filled_shells": {"K 3p": {"electrons_per_atom": 6.0, "centre_eV": -11.71, "lower_mark_eV": -12.3, "upper_mark_eV": -11.4}, "Al 3p": {"electrons_per_atom": 0.8, "centre_eV": -5.9, "lower_mark_eV": -8.2, "upper_mark_eV": -2.7}, "P 3p": {"electrons_per_atom": 1.1, "centre_eV": -5.08, "lower_mark_eV": -7.0, "upper_mark_eV": -2.5}, "O 2p": {"electrons_per_atom": 5.1, "centre_eV": -2.7, "lower_mark_eV": -6.6, "upper_mark_eV": -0.5}}, "shares_within_0.3_eV_of_the_valence_band_top_percent": {"O 2p": 98, "the rest": 1}, "shares_within_0.3_eV_of_the_conduction_band_bottom_percent": {"O 2p": 2, "the rest": 97}, "shares_of_the_highest_filled_state_percent": {"O 2p": 99, "the rest": 1}, "shares_of_the_lowest_empty_state_percent": {"O 2p": 1, "the rest": 99}}, "ground_state": {"method": "r²SCAN", "program": "our DFT code", "energy_above_hull_meV_per_atom": 2, "magnetic_order": "none"}, "notes_on_the_results": {"notes": ["The highest energy at which K 3p holds most of the states is −11.33 eV, and the next band begins 1.70 eV above that.", "The rest of the states lies in shells that aren't named, such as most elements' outer s, or in no orbital, as between the atoms. At the conduction-band bottom it is so large that the named shells are a poor description. Most metals' empty p shells aren't projected on, so their neighbours' counts and shares take in part of that weight.", "The remaining notes are on the crystal's structure and ground state.", "The crystal's relaxation began in space group P2_1/m with 28 atoms in the primitive cell, and ended within 0.03 Å of the higher symmetry of space group C2/m."]}, "run_times": {"this_property": ["Our DFT code, r²SCAN single point with density of states (14 atoms, 144 k-points, 1,183-point k-mesh for the density of states): 18 s on 16 vCPUs (AMD EPYC)."]}}